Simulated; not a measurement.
{"material": "Immm Ti₃B₄(001) on I4/mcm AgAuF₄(101)", "family": "metals on semiconductors and insulators", "design": {"substrate": "AgAuF4", "film": "Ti3B4", "fit": 1}, "method": "One abrupt interface between two stoichiometric slabs in vacuum, at 0 K, with the film strained to the substrate. Indices are on the axes of each space group's standard setting. Each crystal was relaxed beforehand in r²SCAN+rVV10 in VASP. The learned potential PET-MAD ranked its faces and endings, and with D3 chose the arrangement, and but for magnetic metals and some other magnets set the film's thinning and inner displacements and each slab's far face, which DFT holds as they are. r²SCAN+rVV10 in our DFT code (PAW, 480 eV, dipole correction) relaxed up to 6 Å on each side of the interface, and the same atoms of each slab alone, for up to three pairs of endings. The values are those of the pair with the highest work of separation less the cost of its two cuts, which is the potential's less what the bare slabs gain in DFT. Band edges are those of the unstrained bulk crystals in HSE06, plus any spin–orbit shift from r²SCAN in VASP, lined up by the atoms' potentials in each slab's middle, and followed to the interface along any field there.", "check_against_measurements": {"summary": "The barriers were compared with published measurements on 249 pairs, whatever face was measured and with a pair's two barriers related by its measured gap, and were 0.45 eV off for electrons and 0.53 for holes (root mean square), with the largest misses on wide gaps. Their differences between two substrates under one metal beat predicting none, though for electrons only narrowly without the gaps of over 5 eV, but those between two metals on one substrate didn't: they were 0.44 eV off against 0.38, though 70% of those measured at 0.2 eV or more had the right sign. The works were compared with those of 62 pairs, mostly from liquid drops on ceramics or glass and then raised by 28% (the median by which the solid metals' calculated surface energies exceed their liquids' measured surface tensions), and were 0.76 J/m² too high on average, most of all on nitrides, SiC and diamond, and their differences were worse than predicting none (1.04 against 0.54 J/m²). The dipole is unchecked. Where two metals' barriers were calculated to differ by 0.65 eV or more, the measured difference was typically a third of that, so a ranking of metals is the calculation's, and may not hold in real contacts. The 25 electron barriers that were calculated at 0.6 eV or less, with 1.5 eV or more for holes, were 0.5 eV too low on average. About a fifth of the library was added after this comparison: most of its magnets, ordered alloys and semimetals, every crystal of over 24 atoms, and those with Pr, Nd or a noble gas. Eleven electron barriers with those metals, seven of them Cr's, were then 0.77 eV off, or 0.43 without Cr on BN, which was 2.2 eV too low. Three more were stopped unfinished.", "properties": {"electron barrier": {"bar": "missed, with an error in a change of substrate of 0.63 eV, against a bar of 0.40 and 1.31 for predicting no change", "least_change_taken_as_resolved": "0.65 eV"}, "hole barrier": {"bar": "missed, with an error in a change of substrate of 0.80 eV, against a bar of 0.40 and 1.71 for predicting no change", "least_change_taken_as_resolved": "0.8 eV"}}, "failed": {"a barrier's change between two metals on one substrate": "an error of 0.44 eV, against a bar of 0.40 and 0.38 for predicting no change", "work of separation": "an error in a change of 1.04 J/m², against a bar of 0.45 and 0.54 for predicting no change"}}, "known_limit": "Against measurements of liquid metals on crystals with a gap, this method's works of separation did worse than predicting no change. They are those of ideal, clean faces, and can be many times the measured ones, above all on diamond, SiC and nitrides. Our DFT code often warns that a k-mesh, which is shifted off Γ, lacks the crystal's symmetry. For 107 bulk crystals with that warning, the HSE06 gaps were within 0.1 eV of VASP's. Its effect on the slabs is untested.", "warnings": ["Nothing tests how far the two crystals would react in time, or whether this interface could be grown. Other faces, endings or oxygen contents can give very different values."], "caution": "Some of these results are doubtful; see the notes after them.", "substrate": {"formula": "AgAuF4", "space_group": "I4/mcm", "lattice_lengths_A": [5.623, 5.623, 10.803], "face": "(101)", "cells_in_the_ending": 2, "outer_planes_before_relaxing": "F, AuF at 1.4 Å, F at 1.7 Å, Ag₂F₂ at 2.6 Å", "on_the_relaxed_bare_face": "each element's outermost atom lies at a depth of 0.0 Å for F, 1.4 Å for Au and 2.6 Å for Ag", "hse06_gap_eV": 2.3, "r2scan_rvv10_gap_without_spin_orbit_coupling_eV": 1.03, "spin_orbit_coupling_included": true, "bare_ionisation_energy_eV": 8.59, "bare_electron_affinity_eV": 6.29}, "film": {"formula": "Ti3B4", "space_group": "Immm", "lattice_lengths_A": [3.033, 3.254, 13.715], "face": "(001)", "cells_in_the_ending": 1, "outer_planes_before_relaxing": "Ti, B at 0.7 Å, B at 1.7 Å, Ti at 2.5 Å", "on_the_relaxed_bare_face": "each element's outermost atom lies at a depth of 0.0 Å for Ti and 0.7 Å for B", "note": "The lattice lengths are the unstrained crystal's, and the bare levels the strained film's.", "bare_work_function_eV": 3.81}, "fit": "7 cells of Ti₃B₄(001) on 2 of AgAuF₄(101), with [2-10] along [1-1-1], in 68.5 Å² and 218 atoms; the film is strained by +1.8% and −2.6% in the plane and −0.1% along its normal", "values": {"electron_barrier_eV": 0.62, "hole_barrier_eV": 1.68, "work_of_separation_J_per_m2": 5.18, "shortest_distance_across_A": 1.94, "interface_dipole_eV": -3.1}, "standard_errors": {}, "definitions": {"electron_barrier_eV": "The substrate's conduction edge less the Fermi level.", "hole_barrier_eV": "The Fermi level less the substrate's valence edge.", "work_of_separation_J_per_m2": "The energy to part the interface into two relaxed slabs, with the film still strained.", "shortest_distance_across_A": "The shortest distance between an atom of the substrate and one of the film.", "interface_dipole_eV": "How far joining raises the film's levels against the substrate's, from where a common vacuum level puts them."}, "search": ["the learned potential PET-MAD, with D3's dispersion, relaxed 32 placings, and has a work of separation of 5.48 J/m² for this one", "AgAuF₄(101) is made neutral by a partly filled outer plane, and ends, before relaxing and in 2 cells of its face, in F, AuF at 1.4 Å, F at 1.7 Å, Ag₂F₂ at 2.6 Å", "Ti₃B₄ ends, before relaxing and in one cell of its face, in Ti, B at 0.7 Å, B at 1.7 Å, Ti at 2.5 Å"], "other_endings": [], "bonding": "shortest distance across 1.94 Å (Ti–F, the film's atom first); contacts within 1.17 times their covalent radii and 0.7 Å of both atoms' shortest: Ti–F 20.4 per nm² at 1.94–2.19 Å, B–Au 1.5 per nm² at 2.25 Å, Ti–Au 1.5 per nm² at 2.59 Å", "structure": {"cell_A": [[2.812, 6.089, 0.0], [-8.435, 6.089, 0.0], [0.0, 0.0, 53.76]], "symbols": "F F Au F F F Ag Ag F F F Au Au F F F F Ag Ag F F F F Au Au F F F F Ag Ag F F F F Au Au F F F F Ag Ag F F F F Au Au F F F F Ag Ag F F F F Au Au F F F F Ag Ag F F F F Au Au F F F F Ag Ag F F F F Au Au F F F F Ag Ag F F F F Au Au F F F F Ag Ag F F F F Au Au F F F Ag Ag F F F Au F F Ti B B Ti B B Ti Ti B B Ti B B Ti Ti B B Ti B B Ti Ti B B Ti B B Ti Ti B B Ti B B Ti Ti B B Ti B B Ti Ti B B Ti B B Ti Ti B B Ti B B Ti Ti B B Ti B B Ti Ti B B Ti B B Ti Ti B B Ti B B Ti Ti B B Ti B B Ti Ti B B Ti B B Ti Ti B B Ti B B Ti", "substrate_atoms": 120, "positions_from_the_learned_potential_A": [[-4.51, 5.93, 7.08], [-4.56, 3.49, 8.26], [-5.53, 5.15, 8.47], [-6.52, 6.8, 8.73], [-1.24, 1.21, 9.42], [-3.78, 7.2, 9.56], [-2.95, 2.69, 9.67], [-5.6, 8.77, 9.69], [-3.83, 10.41, 9.88], [-3.68, 4.74, 10.76], [1.74, 4.8, 10.62], [-2.78, 6.44, 11.01], [-0.15, 0.43, 10.83], [-1.87, 8.13, 11.27], [0.8, 2.13, 11.06], [-1.89, 2.55, 11.96], [-4.68, 8.58, 11.98], [-5.69, 4.15, 12.17], [0.03, 4.1, 12.22], [-7.52, 5.78, 12.3], [-1.77, 5.68, 12.49], [-4.7, 6.14, 13.26], [0.96, 6.2, 13.26], [-5.64, 7.83, 13.49], [-0.02, 7.87, 13.49], [-3.82, 3.45, 13.71], [-6.58, 9.52, 13.72], [-0.98, 3.86, 14.49], [-3.79, 9.95, 14.49], [-2.81, 5.49, 14.75], [-5.62, 11.58, 14.75], [-6.61, 7.11, 15.02], [-0.98, 7.11, 15.02], [-3.79, 7.5, 15.77], [-0.98, 1.41, 15.77], [-2.81, 9.18, 16.0], [0.0, 3.09, 16.0], [-4.64, 4.77, 16.23], [0.98, 4.77, 16.23], [-1.83, 5.16, 16.98], [-4.64, 11.25, 16.98], [-5.62, 6.79, 17.25], [0.0, 6.79, 17.25], [0.98, 2.32, 17.51], [-1.83, 8.41, 17.51], [-4.64, 8.8, 18.26], [-1.83, 2.71, 18.26], [-5.62, 10.48, 18.49], [-2.81, 4.39, 18.49], [-3.79, 6.07, 18.73], [1.83, 6.07, 18.73], [-0.98, 6.46, 19.48], [-6.61, 6.46, 19.48], [-2.81, 8.08, 19.74], [0.0, 1.99, 19.74], [-6.61, 9.71, 20.0], [-3.79, 3.62, 20.0], [-3.79, 10.1, 20.75], [-0.98, 4.01, 20.75], [-5.62, 5.69, 20.99], [0.0, 5.69, 20.99], [-4.64, 7.37, 21.22], [0.98, 7.37, 21.22], [-1.83, 7.76, 21.97], [-7.45, 7.76, 21.97], [-5.62, 9.38, 22.23], [-2.81, 3.29, 22.23], [0.98, 4.91, 22.5], [-4.64, 4.91, 22.5], [-4.64, 11.39, 23.25], [-1.83, 5.3, 23.25], [0.0, 0.9, 23.48], [-2.81, 6.99, 23.48], [-3.79, 8.67, 23.71], [-0.98, 2.58, 23.71], [-3.79, 2.97, 24.46], [-6.61, 9.06, 24.46], [-5.62, 4.59, 24.73], [0.0, 4.59, 24.73], [1.83, 6.21, 24.99], [-3.79, 6.21, 24.99], [-6.61, 6.6, 25.74], [-0.98, 6.6, 25.74], [-5.62, 8.28, 25.98], [-2.81, 2.19, 25.98], [-4.64, 9.97, 26.21], [-1.83, 3.88, 26.21], [-4.64, 4.27, 26.96], [0.98, 4.27, 26.96], [-5.62, 11.98, 27.22], [-2.81, 5.89, 27.22], [-1.83, 1.42, 27.49], [-4.64, 7.51, 27.49], [-7.41, 7.93, 28.28], [-1.79, 7.96, 28.35], [-0.02, 3.5, 28.44], [-2.73, 9.65, 28.55], [-6.52, 5.24, 28.83], [-1.12, 5.12, 28.66], [-4.33, 5.91, 30.5], [1.87, 5.41, 29.34], [-6.19, 7.22, 30.18], [0.31, 6.93, 29.74], [-1.06, 2.77, 29.96], [-3.58, 8.94, 30.19], [0.96, 2.58, 31.75], [-0.84, 8.35, 30.98], [-5.67, 9.92, 30.6], [-2.77, 4.28, 30.89], [-7.97, 5.93, 31.7], [-0.41, 6.23, 33.2], [-4.64, 7.55, 33.33], [-0.0, 4.7, 31.32], [-2.41, 6.9, 30.77], [-2.74, 5.22, 33.42], [-4.38, 10.03, 33.39], [-2.02, 9.41, 33.39], [0.5, 1.14, 33.36], [-1.84, 2.48, 33.13], [1.59, 4.37, 33.4], [0.43, 1.19, 46.68], [-1.77, 1.63, 46.03], [1.84, 4.24, 45.1], [2.04, 6.41, 44.23], [1.84, 4.24, 43.33], [-5.39, 11.2, 42.41], [0.83, 5.54, 41.71], [-1.78, 1.63, 39.92], [0.43, 1.19, 39.21], [2.05, 6.42, 38.28], [-7.0, 5.97, 37.39], [2.04, 6.41, 36.49], [0.81, 5.57, 35.73], [-5.37, 11.01, 34.73], [-1.57, 3.8, 46.68], [-3.78, 4.24, 46.03], [-0.17, 6.85, 45.1], [-2.78, 2.93, 44.23], [-0.17, 6.85, 43.33], [-1.78, 1.63, 42.41], [-1.17, 8.15, 41.71], [-3.78, 4.24, 39.92], [-1.58, 3.8, 39.22], [-2.78, 2.93, 38.3], [-0.57, 2.5, 37.39], [-2.78, 2.93, 36.52], [-1.16, 8.12, 35.68], [-1.87, 1.67, 34.77], [-3.58, 6.41, 46.68], [-5.79, 6.85, 46.03], [-2.18, 9.46, 45.1], [-4.79, 5.54, 44.23], [-2.18, 9.46, 43.33], [-3.78, 4.24, 42.41], [-5.99, 4.67, 41.71], [-5.79, 6.85, 39.92], [-3.58, 6.42, 39.22], [-4.79, 5.54, 38.31], [-2.58, 5.11, 37.4], [-4.78, 5.55, 36.54], [-5.96, 4.7, 35.69], [-3.78, 4.22, 34.79], [-5.59, 9.02, 46.68], [0.64, 3.37, 46.03], [-7.0, 5.98, 45.1], [-6.8, 8.15, 44.23], [-7.0, 5.98, 43.33], [-5.79, 6.85, 42.41], [0.43, 1.19, 41.71], [0.63, 3.37, 39.92], [-5.59, 9.02, 39.2], [-6.81, 8.14, 38.29], [-4.58, 7.72, 37.41], [-6.81, 8.13, 36.51], [0.43, 1.18, 35.58], [-5.67, 6.87, 34.85], [0.84, 5.54, 46.68], [-1.37, 5.98, 46.03], [-0.57, 2.5, 45.1], [-0.37, 4.67, 44.23], [-0.57, 2.5, 43.33], [0.63, 3.37, 42.41], [-1.58, 3.8, 41.71], [-1.37, 5.98, 39.92], [0.84, 5.55, 39.21], [-0.37, 4.67, 38.31], [1.84, 4.24, 37.41], [-0.38, 4.68, 36.54], [-1.56, 3.8, 35.68], [0.68, 3.46, 34.87], [-1.17, 8.15, 46.68], [-3.38, 8.59, 46.03], [-2.58, 5.11, 45.1], [-2.38, 7.28, 44.23], [-2.58, 5.11, 43.33], [-1.37, 5.98, 42.41], [-3.58, 6.41, 41.71], [-3.38, 8.59, 39.92], [-1.17, 8.16, 39.22], [-2.38, 7.29, 38.31], [-0.18, 6.85, 37.42], [-2.38, 7.29, 36.53], [-3.58, 6.43, 35.73], [-1.4, 5.96, 34.79], [-5.99, 4.67, 46.68], [-5.39, 11.2, 46.03], [-4.59, 7.72, 45.1], [-4.39, 9.89, 44.23], [-4.59, 7.72, 43.33], [-3.38, 8.59, 42.41], [-5.59, 9.02, 41.71], [-5.39, 11.2, 39.92], [-5.99, 4.67, 39.21], [-4.38, 9.9, 38.3], [-2.17, 9.46, 37.39], [-4.37, 9.89, 36.52], [-5.6, 9.01, 35.73], [-3.45, 8.7, 34.69]], "relaxed_positions_A": [[-4.51, 5.93, 7.08], [-4.56, 3.49, 8.26], [-5.53, 5.15, 8.47], [-6.52, 6.8, 8.73], [-1.24, 1.21, 9.42], [-3.78, 7.2, 9.56], [-2.95, 2.69, 9.67], [-5.6, 8.77, 9.69], [-3.83, 10.41, 9.88], [-3.68, 4.74, 10.76], [1.74, 4.8, 10.62], [-2.78, 6.44, 11.01], [-0.15, 0.43, 10.83], [-1.87, 8.13, 11.27], [0.8, 2.13, 11.06], [-1.89, 2.55, 11.96], [-4.68, 8.58, 11.98], [-5.69, 4.15, 12.17], [0.03, 4.1, 12.22], [-7.52, 5.78, 12.3], [-1.77, 5.68, 12.49], [-4.7, 6.14, 13.26], [0.96, 6.2, 13.26], [-5.64, 7.83, 13.49], [-0.02, 7.87, 13.49], [-3.82, 3.45, 13.71], [-6.58, 9.52, 13.72], [-0.98, 3.86, 14.49], [-3.79, 9.95, 14.49], [-2.81, 5.49, 14.75], [-5.62, 11.58, 14.75], [-6.61, 7.11, 15.02], [-0.98, 7.11, 15.02], [-3.79, 7.5, 15.77], [-0.98, 1.41, 15.77], [-2.81, 9.18, 16.0], [0.0, 3.09, 16.0], [-4.64, 4.77, 16.23], [0.98, 4.77, 16.23], [-1.83, 5.16, 16.98], [-4.64, 11.25, 16.98], [-5.62, 6.79, 17.25], [0.0, 6.79, 17.25], [0.98, 2.32, 17.51], [-1.83, 8.41, 17.51], [-4.64, 8.8, 18.26], [-1.83, 2.71, 18.26], [-5.62, 10.48, 18.49], [-2.81, 4.39, 18.49], [-3.79, 6.07, 18.73], [1.83, 6.07, 18.73], [-0.98, 6.46, 19.48], [-6.61, 6.46, 19.48], [-2.81, 8.08, 19.74], [0.0, 1.99, 19.74], [-6.61, 9.71, 20.0], [-3.79, 3.62, 20.0], [-3.79, 10.1, 20.75], [-0.98, 4.01, 20.75], [-5.62, 5.69, 20.99], [0.0, 5.69, 20.99], [-4.64, 7.37, 21.22], [0.98, 7.37, 21.22], [-1.83, 7.76, 21.97], [-7.45, 7.76, 21.97], [-5.62, 9.38, 22.23], [-2.81, 3.29, 22.23], [0.98, 4.91, 22.5], [-4.64, 4.91, 22.5], [-4.64, 11.39, 23.25], [-1.83, 5.3, 23.25], [0.0, 0.9, 23.48], [-2.81, 6.99, 23.48], [-3.79, 8.67, 23.71], [-0.98, 2.58, 23.71], [-3.79, 2.97, 24.46], [-6.61, 9.06, 24.46], [-5.62, 4.59, 24.73], [0.0, 4.59, 24.73], [1.83, 6.21, 24.99], [-3.79, 6.21, 24.99], [-6.61, 6.6, 25.74], [-0.98, 6.6, 25.74], [-5.62, 8.28, 25.98], [-2.81, 2.19, 25.98], [-4.64, 9.97, 26.21], [-1.83, 3.88, 26.21], [-4.64, 4.27, 26.96], [0.98, 4.27, 26.96], [-5.62, 11.98, 27.22], [-2.81, 5.89, 27.22], [-1.83, 1.42, 27.49], [-4.64, 7.51, 27.49], [-7.69, 7.91, 28.24], [-1.89, 7.91, 28.3], [-0.16, 3.6, 28.43], [-2.82, 9.61, 28.48], [-6.55, 5.22, 28.67], [-0.99, 5.4, 28.66], [-4.54, 5.71, 30.81], [1.98, 5.29, 29.29], [-6.11, 7.2, 29.85], [0.69, 6.8, 30.24], [-1.52, 3.02, 29.87], [-3.82, 8.84, 29.97], [2.04, 2.36, 31.98], [-0.79, 8.15, 31.09], [-6.48, 9.94, 30.67], [-3.17, 4.29, 30.35], [-8.23, 6.62, 31.31], [-0.18, 6.78, 33.33], [-4.43, 7.47, 33.35], [-0.59, 4.76, 31.57], [-2.5, 6.89, 30.76], [-2.5, 5.21, 33.33], [-4.41, 10.04, 33.34], [-1.94, 9.48, 33.33], [0.59, 0.97, 33.26], [-0.93, 2.95, 33.27], [1.5, 4.45, 33.37], [0.44, 1.23, 46.67], [-1.77, 1.66, 46.02], [1.85, 4.27, 45.09], [2.05, 6.44, 44.22], [1.85, 4.27, 43.32], [-5.38, 11.23, 42.41], [0.84, 5.58, 41.7], [-1.77, 1.66, 39.91], [0.44, 1.22, 39.17], [2.06, 6.45, 38.24], [-6.98, 6.0, 37.32], [2.06, 6.44, 36.44], [0.81, 5.59, 35.7], [-5.4, 11.02, 34.7], [-1.57, 3.84, 46.67], [-3.77, 4.27, 46.02], [-0.16, 6.88, 45.09], [-2.77, 2.97, 44.22], [-0.16, 6.88, 43.32], [-1.77, 1.66, 42.41], [-1.17, 8.18, 41.7], [-3.78, 4.27, 39.91], [-1.57, 3.84, 39.19], [-2.77, 2.97, 38.28], [-0.57, 2.53, 37.33], [-2.78, 2.98, 36.51], [-1.16, 8.19, 35.67], [-1.86, 1.68, 34.75], [-3.57, 6.45, 46.67], [-5.78, 6.88, 46.02], [-2.17, 9.49, 45.09], [-4.78, 5.58, 44.22], [-2.17, 9.49, 43.32], [-3.78, 4.27, 42.41], [-5.99, 4.71, 41.7], [-5.78, 6.88, 39.91], [-3.57, 6.45, 39.19], [-4.78, 5.58, 38.28], [-2.57, 5.15, 37.37], [-4.76, 5.58, 36.51], [-5.96, 4.74, 35.64], [-3.75, 4.29, 34.75], [-5.58, 9.06, 46.67], [0.64, 3.4, 46.02], [-6.99, 6.01, 45.09], [-6.79, 8.18, 44.22], [-6.99, 6.01, 43.32], [-5.78, 6.88, 42.41], [0.44, 1.23, 41.7], [0.64, 3.4, 39.91], [-5.59, 9.05, 39.16], [-6.8, 8.17, 38.24], [-4.56, 7.75, 37.35], [-6.8, 8.15, 36.45], [0.45, 1.19, 35.5], [-5.61, 6.91, 34.78], [0.84, 5.58, 46.67], [-1.36, 6.01, 46.02], [-0.56, 2.53, 45.09], [-0.36, 4.71, 44.22], [-0.56, 2.53, 43.32], [0.64, 3.4, 42.41], [-1.57, 3.84, 41.7], [-1.36, 6.01, 39.91], [0.85, 5.58, 39.17], [-0.36, 4.7, 38.29], [1.84, 4.26, 37.34], [-0.38, 4.72, 36.53], [-1.58, 3.86, 35.7], [0.57, 3.45, 34.78], [-1.16, 8.19, 46.67], [-3.37, 8.62, 46.02], [-2.57, 5.14, 45.09], [-2.37, 7.31, 44.22], [-2.57, 5.14, 43.32], [-1.36, 6.01, 42.41], [-3.58, 6.45, 41.7], [-3.37, 8.62, 39.91], [-1.16, 8.19, 39.19], [-2.37, 7.32, 38.28], [-0.16, 6.89, 37.36], [-2.36, 7.33, 36.5], [-3.54, 6.43, 35.69], [-1.36, 6.03, 34.79], [-5.98, 4.71, 46.67], [-5.38, 11.23, 46.02], [-4.58, 7.75, 45.09], [-4.38, 9.92, 44.22], [-4.58, 7.75, 43.32], [-3.37, 8.62, 42.41], [-5.58, 9.05, 41.7], [-5.38, 11.23, 39.91], [-5.98, 4.7, 39.18], [-4.38, 9.93, 38.26], [-2.16, 9.5, 37.34], [-4.37, 9.92, 36.48], [-5.59, 9.02, 35.67], [-3.42, 8.78, 34.64]], "largest_force_eV_per_A": 0.062}, "notes_on_the_results": {"warnings": ["AgAuF₄'s bare levels, and so the dipole, are those of its partly filled plane, and may be far from a real surface's. So may the line-up, where the crystals hardly bond.", "The joined cell has rearranged, moving an atom of F in AgAuF₄ by 3.6 Å, and another search could end elsewhere.", "The crystals have begun to react or mix, and the values include that. These atoms have lost at least half of their shortest bonds to their own crystal, and are bonded to the other: 6 F of AgAuF₄ (from Au to Ti)."]}, "run_times": ["structure search with the learned potential PET-MAD and D3 (218 atoms): 935 s on 16 vCPUs (AMD EPYC).", "r²SCAN+rVV10 potentials and edges of a bulk crystal in our DFT code (12 atoms): 5 s on 16 vCPUs (AMD EPYC).", "HSE06 band edges of a bulk crystal in our DFT code (12 atoms): 8 s on 16 vCPUs (AMD EPYC).", "r²SCAN+rVV10 relaxation of a slab in our DFT code, 3 runs (98 to 218 atoms): 170 to 2,516 s each on 16 vCPUs (AMD EPYC).", "r²SCAN+rVV10 single point of a slab in our DFT code (218 atoms): 588 s on 60 vCPUs (Intel Xeon).", "r²SCAN+rVV10 single point of a slab in our DFT code, 2 runs (98 to 120 atoms): 224 to 402 s each on 16 vCPUs (Intel Xeon)."]}